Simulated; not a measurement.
{"material": "P-6m2 WC(10-10) on P4₃2₁2 Cu₂S(101)", "family": "metals on semiconductors and insulators", "design": {"substrate": "Cu2S", "film": "WC", "fit": 1}, "method": "One abrupt interface between two stoichiometric slabs in vacuum, at 0 K, with the film strained to the substrate. Indices are on the axes of each space group's standard setting. Each crystal was relaxed beforehand in r²SCAN+rVV10 in VASP. The learned potential PET-MAD ranked its faces and endings, and with D3 chose the arrangement, and but for magnetic metals and some other magnets set the film's thinning and inner displacements and each slab's far face, which DFT holds as they are. r²SCAN+rVV10 in our DFT code (PAW, 480 eV, dipole correction) relaxed up to 6 Å on each side of the interface, and the same atoms of each slab alone, for up to three pairs of endings. The values are those of the pair with the highest work of separation less the cost of its two cuts, which is the potential's less what the bare slabs gain in DFT. Band edges are those of the unstrained bulk crystals in HSE06, plus any spin–orbit shift from r²SCAN in VASP, lined up by the atoms' potentials in each slab's middle, and followed to the interface along any field there.", "check_against_measurements": {"summary": "The barriers were compared with published measurements on 249 pairs, whatever face was measured and with a pair's two barriers related by its measured gap, and were 0.45 eV off for electrons and 0.53 for holes (root mean square), with the largest misses on wide gaps. Their differences between two substrates under one metal beat predicting none, though for electrons only narrowly without the gaps of over 5 eV, but those between two metals on one substrate didn't: they were 0.44 eV off against 0.38, though 70% of those measured at 0.2 eV or more had the right sign. The works were compared with those of 62 pairs, mostly from liquid drops on ceramics or glass and then raised by 28% (the median by which the solid metals' calculated surface energies exceed their liquids' measured surface tensions), and were 0.76 J/m² too high on average, most of all on nitrides, SiC and diamond, and their differences were worse than predicting none (1.04 against 0.54 J/m²). The dipole is unchecked. Where two metals' barriers were calculated to differ by 0.65 eV or more, the measured difference was typically a third of that, so a ranking of metals is the calculation's, and may not hold in real contacts. The 25 electron barriers that were calculated at 0.6 eV or less, with 1.5 eV or more for holes, were 0.5 eV too low on average. About a fifth of the library was added after this comparison: most of its magnets, ordered alloys and semimetals, every crystal of over 24 atoms, and those with Pr, Nd or a noble gas. Eleven electron barriers with those metals, seven of them Cr's, were then 0.77 eV off, or 0.43 without Cr on BN, which was 2.2 eV too low. Three more were stopped unfinished.", "properties": {"electron barrier": {"bar": "missed, with an error in a change of substrate of 0.63 eV, against a bar of 0.40 and 1.31 for predicting no change", "least_change_taken_as_resolved": "0.65 eV"}, "hole barrier": {"bar": "missed, with an error in a change of substrate of 0.80 eV, against a bar of 0.40 and 1.71 for predicting no change", "least_change_taken_as_resolved": "0.8 eV"}}, "failed": {"a barrier's change between two metals on one substrate": "an error of 0.44 eV, against a bar of 0.40 and 0.38 for predicting no change", "work of separation": "an error in a change of 1.04 J/m², against a bar of 0.45 and 0.54 for predicting no change"}}, "known_limit": "Against measurements of liquid metals on crystals with a gap, this method's works of separation did worse than predicting no change. They are those of ideal, clean faces, and can be many times the measured ones, above all on diamond, SiC and nitrides.", "warnings": ["Nothing tests how far the two crystals would react in time, or whether this interface could be grown. Other faces, endings or oxygen contents can give very different values."], "caution": "Some of these results are doubtful; see the notes after them.", "substrate": {"formula": "Cu2S", "space_group": "P4_32_12", "lattice_lengths_A": [3.968, 3.968, 11.116], "face": "(101)", "cells_in_the_ending": 1, "outer_planes_before_relaxing": "Cu, S at 0.9 Å, Cu at 1.2 Å, Cu₂ at 1.6 Å", "on_the_relaxed_bare_face": "each element's outermost atom lies at a depth of 0.0 Å for S and 0.4 Å for Cu", "hse06_gap_eV": 1.32, "r2scan_rvv10_gap_without_spin_orbit_coupling_eV": 0.51, "spin_orbit_coupling_included": true, "bare_ionisation_energy_eV": 5.52, "bare_electron_affinity_eV": 4.21}, "film": {"formula": "WC", "space_group": "P-6m2", "lattice_lengths_A": [2.905, 2.905, 2.833], "face": "(10-10)", "cells_in_the_ending": 1, "outer_planes_before_relaxing": "C, W at 0.8 Å, C at 2.5 Å", "on_the_relaxed_bare_face": "each element's outermost atom lies at a depth of 0.0 Å for C and 0.7 Å for W", "note": "The lattice lengths are the unstrained crystal's, and the bare levels the strained film's.", "bare_work_function_eV": 5.59}, "fit": "6 cells of WC(10-10) on 1 of Cu₂S(101), with [1-213] along [010], in 46.8 Å² and 132 atoms; the film is strained by −1.3% and −3.9% in the plane and +1.5% along its normal", "values": {"electron_barrier_eV": 0.52, "hole_barrier_eV": 0.8, "work_of_separation_J_per_m2": 1.79, "shortest_distance_across_A": 1.79, "interface_dipole_eV": 0.87}, "standard_errors": {}, "definitions": {"electron_barrier_eV": "The substrate's conduction edge less the Fermi level.", "hole_barrier_eV": "The Fermi level less the substrate's valence edge.", "work_of_separation_J_per_m2": "The energy to part the interface into two relaxed slabs, with the film still strained.", "shortest_distance_across_A": "The shortest distance between an atom of the substrate and one of the film.", "interface_dipole_eV": "How far joining raises the film's levels against the substrate's, from where a common vacuum level puts them."}, "search": ["the learned potential PET-MAD, with D3's dispersion, relaxed 32 placings, and has a work of separation of 1.69 J/m² for this one", "Cu₂S ends, before relaxing and in one cell of its face, in Cu, S at 0.9 Å, Cu at 1.2 Å, Cu₂ at 1.6 Å", "WC ends, before relaxing and in one cell of its face, in C, W at 0.8 Å, C at 2.5 Å"], "other_endings": [], "bonding": "shortest distance across 1.79 Å (C–S, the film's atom first); contacts within 1.17 times their covalent radii and 0.7 Å of both atoms' shortest: C–S 2.1 per nm² at 1.79 Å, C–Cu 10.7 per nm² at 1.93–2.17 Å", "structure": {"cell_A": [[3.968, 0.0, 0.0], [0.0, 11.803, 0.0], [0.0, 0.0, 48.0]], "symbols": "Cu S Cu Cu Cu S S Cu Cu Cu S Cu Cu S Cu Cu Cu S S Cu Cu Cu S Cu Cu S Cu Cu Cu S S Cu Cu Cu S Cu Cu S Cu Cu Cu S S Cu Cu Cu S Cu Cu S Cu Cu Cu S S Cu Cu Cu S Cu Cu S Cu Cu Cu S S Cu Cu Cu S Cu W C W C W C W C W C W C W C W C W C W C W C W C W C W C W C W C W C W C W C W C W C W C W C W C W C W C W C W C W C W C", "substrate_atoms": 72, "positions_from_the_learned_potential_A": [[0.33, 9.28, 7.25], [2.31, 8.39, 6.86], [2.37, 1.16, 8.16], [2.31, 10.47, 8.03], [3.38, 7.19, 8.3], [0.28, 11.8, 7.85], [1.91, 3.26, 8.63], [3.88, 4.15, 9.13], [1.49, 8.33, 9.4], [0.45, 1.54, 9.7], [0.52, 6.28, 9.9], [0.3, 10.56, 9.79], [2.54, 5.67, 10.76], [2.29, 9.86, 10.85], [2.27, 3.01, 10.86], [3.64, 8.0, 11.26], [1.63, 0.18, 11.56], [3.65, 1.33, 11.8], [1.97, 4.51, 12.62], [0.01, 5.6, 12.94], [1.33, 9.55, 12.94], [0.65, 2.77, 13.25], [0.01, 7.8, 13.56], [3.96, 11.73, 13.58], [1.98, 7.15, 14.49], [1.99, 11.09, 14.51], [2.64, 4.32, 14.82], [3.32, 9.34, 15.13], [1.99, 1.48, 15.13], [3.96, 2.57, 15.45], [1.97, 5.85, 16.36], [1.33, 10.88, 16.68], [0.01, 6.94, 16.68], [0.65, 4.1, 16.99], [0.01, 9.13, 17.3], [3.96, 1.27, 17.32], [1.98, 8.49, 18.23], [1.99, 0.62, 18.25], [2.64, 5.65, 18.55], [1.99, 2.81, 18.87], [3.32, 10.67, 18.87], [3.96, 3.9, 19.18], [1.97, 7.18, 20.1], [0.01, 8.27, 20.41], [1.33, 0.41, 20.41], [0.65, 5.43, 20.73], [0.01, 10.47, 21.03], [3.96, 2.6, 21.05], [1.98, 9.82, 21.97], [1.99, 1.95, 21.99], [2.64, 6.99, 22.29], [1.99, 4.15, 22.61], [3.32, 0.2, 22.61], [3.96, 5.24, 22.92], [1.67, 8.48, 23.74], [3.63, 9.69, 23.95], [1.03, 2.05, 24.02], [0.49, 6.71, 24.58], [0.18, 11.79, 24.76], [3.51, 4.07, 24.86], [2.14, 11.13, 25.68], [1.56, 3.32, 25.94], [2.62, 8.1, 25.71], [3.0, 1.68, 25.58], [1.84, 5.46, 26.56], [3.79, 6.45, 26.72], [2.24, 9.64, 27.3], [1.58, 3.09, 28.27], [0.33, 9.55, 28.47], [0.71, 6.89, 28.65], [3.54, 1.77, 28.34], [2.41, 11.6, 28.37], [1.61, 9.7, 41.14], [3.59, 9.71, 40.36], [2.6, 10.69, 38.66], [2.6, 8.72, 37.78], [1.61, 9.71, 36.09], [3.6, 9.71, 35.23], [2.61, 10.7, 33.54], [2.6, 8.73, 32.68], [1.6, 9.71, 30.97], [3.6, 9.7, 30.26], [1.61, 5.77, 41.14], [3.59, 5.77, 40.36], [2.6, 6.75, 38.66], [2.6, 4.79, 37.78], [1.61, 5.77, 36.09], [3.6, 5.77, 35.23], [2.6, 6.75, 33.53], [2.61, 4.78, 32.66], [1.62, 5.77, 30.95], [3.61, 5.79, 30.24], [3.6, 7.74, 41.14], [1.61, 7.74, 40.36], [0.62, 8.72, 38.66], [0.62, 6.76, 37.78], [3.6, 7.74, 36.09], [1.61, 7.74, 35.23], [0.62, 8.72, 33.54], [0.62, 6.75, 32.68], [3.59, 7.74, 30.98], [1.6, 7.73, 30.22], [1.61, 1.83, 41.14], [3.59, 1.84, 40.36], [2.6, 2.82, 38.66], [2.6, 0.85, 37.78], [1.61, 1.84, 36.09], [3.6, 1.84, 35.23], [2.61, 2.82, 33.53], [2.6, 0.86, 32.67], [1.61, 1.85, 30.97], [3.59, 1.84, 30.15], [3.6, 3.8, 41.14], [1.61, 3.8, 40.36], [0.62, 4.79, 38.66], [0.62, 2.82, 37.78], [3.6, 3.8, 36.09], [1.61, 3.81, 35.23], [0.62, 4.78, 33.53], [0.62, 2.82, 32.65], [3.6, 3.84, 30.93], [1.61, 3.79, 30.14], [3.6, 11.67, 41.14], [1.61, 11.67, 40.36], [0.62, 0.85, 38.66], [0.62, 10.69, 37.78], [3.6, 11.67, 36.09], [1.61, 11.68, 35.23], [0.62, 0.86, 33.53], [0.62, 10.7, 32.68], [3.59, 11.66, 30.97], [1.62, 11.68, 30.2]], "relaxed_positions_A": [[0.33, 9.28, 7.25], [2.31, 8.39, 6.86], [2.37, 1.16, 8.16], [2.31, 10.47, 8.03], [3.38, 7.19, 8.3], [0.28, 11.8, 7.85], [1.91, 3.26, 8.63], [3.88, 4.15, 9.13], [1.49, 8.33, 9.4], [0.45, 1.54, 9.7], [0.52, 6.28, 9.9], [0.3, 10.56, 9.79], [2.54, 5.67, 10.76], [2.29, 9.86, 10.85], [2.27, 3.01, 10.86], [3.64, 8.0, 11.26], [1.63, 0.18, 11.56], [3.65, 1.33, 11.8], [1.97, 4.51, 12.62], [0.01, 5.6, 12.94], [1.33, 9.55, 12.94], [0.65, 2.77, 13.25], [0.01, 7.8, 13.56], [3.96, 11.73, 13.58], [1.98, 7.15, 14.49], [1.99, 11.09, 14.51], [2.64, 4.32, 14.82], [3.32, 9.34, 15.13], [1.99, 1.48, 15.13], [3.96, 2.57, 15.45], [1.97, 5.85, 16.36], [1.33, 10.88, 16.68], [0.01, 6.94, 16.68], [0.65, 4.1, 16.99], [0.01, 9.13, 17.3], [3.96, 1.27, 17.32], [1.98, 8.49, 18.23], [1.99, 0.62, 18.25], [2.64, 5.65, 18.55], [1.99, 2.81, 18.87], [3.32, 10.67, 18.87], [3.96, 3.9, 19.18], [1.97, 7.18, 20.1], [0.01, 8.27, 20.41], [1.33, 0.41, 20.41], [0.65, 5.43, 20.73], [0.01, 10.47, 21.03], [3.96, 2.6, 21.05], [1.98, 9.82, 21.97], [1.99, 1.95, 21.99], [2.64, 6.99, 22.29], [1.99, 4.15, 22.61], [3.32, 0.2, 22.61], [3.96, 5.24, 22.92], [1.65, 8.45, 23.73], [3.62, 9.64, 23.98], [1.1, 2.01, 24.05], [0.48, 6.68, 24.63], [0.18, 11.76, 24.74], [3.56, 4.04, 24.86], [2.13, 11.11, 25.66], [1.63, 3.3, 25.94], [2.57, 8.04, 25.72], [3.06, 1.65, 25.63], [1.8, 5.43, 26.62], [3.76, 6.42, 26.76], [2.26, 9.63, 27.29], [1.62, 3.13, 28.3], [0.35, 9.55, 28.49], [0.69, 6.9, 28.69], [3.56, 1.7, 28.42], [2.24, 11.57, 28.42], [1.62, 9.72, 41.14], [3.6, 9.73, 40.36], [2.61, 10.71, 38.66], [2.61, 8.74, 37.79], [1.62, 9.72, 36.1], [3.6, 9.73, 35.23], [2.61, 10.71, 33.55], [2.6, 8.74, 32.68], [1.6, 9.73, 30.99], [3.61, 9.72, 30.29], [1.62, 5.79, 41.14], [3.6, 5.79, 40.36], [2.61, 6.77, 38.66], [2.61, 4.81, 37.79], [1.62, 5.79, 36.1], [3.6, 5.79, 35.23], [2.61, 6.77, 33.54], [2.62, 4.8, 32.66], [1.62, 5.8, 30.98], [3.63, 5.81, 30.25], [3.6, 7.76, 41.14], [1.62, 7.76, 40.36], [0.62, 8.74, 38.66], [0.62, 6.78, 37.79], [3.6, 7.76, 36.1], [1.62, 7.76, 35.23], [0.62, 8.74, 33.55], [0.63, 6.77, 32.69], [3.58, 7.76, 31.01], [1.6, 7.74, 30.25], [1.62, 1.85, 41.14], [3.6, 1.86, 40.36], [2.61, 2.84, 38.66], [2.61, 0.87, 37.79], [1.62, 1.86, 36.1], [3.6, 1.86, 35.23], [2.61, 2.84, 33.53], [2.61, 0.88, 32.67], [1.62, 1.88, 30.98], [3.6, 1.85, 30.2], [3.6, 3.82, 41.14], [1.62, 3.82, 40.36], [0.62, 4.81, 38.66], [0.62, 2.84, 37.79], [3.6, 3.82, 36.1], [1.62, 3.83, 35.23], [0.62, 4.81, 33.53], [0.63, 2.84, 32.65], [3.61, 3.87, 30.94], [1.62, 3.81, 30.17], [3.6, 11.69, 41.14], [1.62, 11.69, 40.36], [0.62, 0.87, 38.66], [0.62, 10.71, 37.79], [3.6, 11.69, 36.1], [1.62, 11.69, 35.23], [0.63, 0.88, 33.54], [0.63, 10.72, 32.68], [3.59, 11.68, 31.01], [1.63, 11.71, 30.28]], "largest_force_eV_per_A": 0.035}, "notes_on_the_results": {"warnings": ["The joined cell has rearranged, moving an atom of Cu in Cu₂S by 1.6 Å, and another search could end elsewhere.", "The crystals have begun to react or mix, and the values include that. These atoms have lost at least half of their shortest bonds to their own crystal, and are bonded to the other: 1 Cu of Cu₂S (from S to C).", "Alone, the slab of Cu₂S has rearranged, moving an atom of Cu by 1.2 Å. Its bare levels are that slab's, and the work is measured against it."]}, "run_times": ["structure search with the learned potential PET-MAD and D3 (132 atoms): 264 s on 16 vCPUs (AMD EPYC).", "r²SCAN+rVV10 potentials and edges of a bulk crystal in our DFT code (12 atoms): 11 s on 16 vCPUs (Intel Xeon).", "HSE06 band edges of a bulk crystal in our DFT code (12 atoms): 13 s on 16 vCPUs (AMD EPYC).", "r²SCAN+rVV10 relaxation of a slab in our DFT code, 3 runs (60 to 132 atoms): 63 to 632 s each on 16 vCPUs (Intel Xeon).", "r²SCAN+rVV10 single point of a slab in our DFT code (132 atoms): 264 s on 60 vCPUs (AMD EPYC).", "r²SCAN+rVV10 single point of a slab in our DFT code, 2 runs (60 to 72 atoms): 35 to 148 s each on 16 vCPUs (Intel Xeon)."]}